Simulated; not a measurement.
{"series": "Ir clusters on monolayer 1T-HfS₂", "what_changes": "the number of atoms", "about": "These values are gathered from the members' own records, and the series may have further members that aren't given here. A pair of members is compared in the methods that have both. The methods disagree on it if two put it in opposite orders, each by more than any stated margin, and it's otherwise too close to tell if one is within that margin. Signs are counted likewise. A percentage is null where the mean size is within the margin. Agreement between methods doesn't show that they're right.", "quantities": [{"quantity": "energy per atom over the bulk metal, in eV", "methods_and_checks": ["Slab DFT in our DFT code, on the lowest flat and heaped clusters that a search with learned potentials and DFT found. Each semilocal method relaxed those, and any hybrid's or VASP's values are single points. A positive binding is a gain. One that breaks or much stretches a bond of the slab counts as reacted, and is used only where no other was found, or where most clusters react. A cluster is heaped if an atom sits on top of others, or stands over 1.2 Å above one and clearly further from the slab, so an upright one counts. Any other is called flat, and can be tilted, puckered or even three-dimensional. Either may be a saddle. This method missed our own marks against measurements. In r²SCAN+rVV10, dimers' binding on metals had a median error of 47% (0.09 eV; always guessing the measured median gives 34%), too strong in 6 of 14, with the right sign in 10 of 11 changes over 0.1 eV. Lone atoms' binding, nearly all on metals, had a median error of 26% (0.53 eV; always guessing the measured median gives 15%), too strong in 21 of 26, with the right sign in 48 of 62 changes over 0.1 eV. Whether the flat cluster of six is the lower gave the observed wetting in 50 of 59 pairs, and wrongly said 'wets' in 9 and 'does not wet' in 0, while guessing that metals alone are wetted gets 50. No nitride, silica or passivated face was among these. The search can miss a form's lowest cluster, and the slab, its mesh or a sheet's cell can be too small. A search of twice the effort from another seed, on 25 random pairs whose surface mostly stays intact, ended over 0.1 eV lower for 8 of 129 structures and as much higher for 1 (by at most 1.2 eV, or 11% of that one's binding against free atoms). It found 6 forms that the first hadn't, and missed 3. With a denser mesh (and a metal one layer thicker) or a wider sheet, the binding per atom of 12 clusters of four against free atoms moved by at most 0.09 eV (2%). Heaped less flat moved by at most 0.11 eV (10% of its mean size), but for one case whose new search missed the lowest heap, by 2.0 eV."], "members": [{"member": "2 atoms", "note": "The surface reacts, and a lower structure may well have been missed.", "r²SCAN+rVV10": 1.57, "PBEsol": 1.21, "rev-vdW-DF2": 1.38}, {"member": "3 atoms", "note": "The surface reacts, and a lower structure may well have been missed.", "r²SCAN+rVV10": 1.46, "PBEsol": 1.07, "rev-vdW-DF2": 1.27}], "agreement": {"margin": 0.04, "all methods": {"on_each_member's_sign": {"agree": 2, "disagree": 0}, "on_each_pair's_order": {"agree": 1, "disagree": 0}}, "PBEsol against r²SCAN+rVV10": {"on_each_member's_sign": {"agree": 2, "disagree": 0}, "on_each_pair's_order": {"agree": 1, "disagree": 0}, "mean_difference": -0.375, "mean_absolute_difference_as_percent_of_the_mean_size": 24.8, "mean_absolute_difference_in_changes_between_members_as_percent_of_their_mean_size": 27.3}, "rev-vdW-DF2 against r²SCAN+rVV10": {"on_each_member's_sign": {"agree": 2, "disagree": 0}, "on_each_pair's_order": {"agree": 1, "disagree": 0}, "mean_difference": -0.19, "mean_absolute_difference_as_percent_of_the_mean_size": 12.5, "mean_absolute_difference_in_changes_between_members_as_percent_of_their_mean_size": 0.0}}}]}